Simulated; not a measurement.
{"title": "Diffusion of S through NiAl, as an interstitial", "series": ["Light impurities in NiAl, between the sites", "S in intermetallic compounds, between the sites"], "method": "Plane-wave PAW DFT in VASP 6.6.1, in a neutral periodic cell of the ideal crystal, of fixed size, with no spin–orbit coupling. The supercells have no spin, though PBEsol tested the guest's main structures for a moment. The learned potentials PET-OMat-S 1.0 and PET-MAD-S 1.6 proposed structures and shaped the optimiser's steps, and give none of the values. r²SCAN relaxed them with quicker settings: a coarse 2×2×2 k-mesh, a smearing of 0.2 eV, a cutoff of 400 eV, and softer PAW datasets, some with fewer semicore shells. Those also gave the guest's force constants, by central differences with the host held still. Its final energies are single points at 500 eV, with the recommended or harder datasets, on a 5×5×5 mesh in the coarse mesh's density (Harris's energy), extrapolated from a smearing of 0.1 eV to none. For those each structure was given any symmetry that it had within 0.1 Å, and stretched to those datasets' lattice, which was relaxed at 800 eV. r²SCAN+rVV10, PBEsol and RPBE gave single points at those structures on the coarse mesh, stretched to each one's own lattice (for r²SCAN+rVV10 only to first order, by the pressure), and take r²SCAN's correction for the mesh and its force constants. Each relaxed its own gases and elements.", "search": "Between them the potentials found 6 forms and tried 65 paths. r²SCAN's runs on those that could matter numbered 6 for single points, 2 for relaxations and 1 for searches for saddles. Each new saddle that converged was followed down to its ends. Twenty random cases were searched again, harder and from another seed but with the same potentials. They gave no path that was over 0.02 eV (1%) lower. The guest may push out a host atom that stays near, but the crystal has no other defect. In a real film, grain boundaries are often much faster than the lattice.", "definitions": "A migration barrier is the highest saddle of the lowest path found on which the guest can travel without end in those directions, over its lowest form. Directions are on the conventional cell's three axes. The diffusivity is a lone interstitial's, from harmonic transition-state theory for each hop found, summed over the crystal's network of them. It counts only the guest's own vibrations, and leaves out the host's, tunnelling, recrossing, expansion, melting and changes of phase. The theory fails where a barrier is under a few kT, and an error of 0.1 eV is 0.75 decades at 400 °C. The activation energy and D₀ are those of the tangent to ln D against 1/kT. The permeability is the interstitials' steady flux times a film's thickness, with 1 bar of each named gas on one side and no guest on the other. It assumes a dilute solution, surfaces in equilibrium with the gases, and that no compound of the guest forms, so under a reactive gas it's only a coefficient, to be scaled down to the guest's real activity. A relaxation volume is the defect's swelling of the crystal at a fixed shape: the rise in the cell's pressure times its volume, over the bulk modulus for an even scaling of the perfect crystal. A free crystal's can differ much where the crystal is anisotropic or its atoms shift under pressure, and a small one even in sign. The strain energy is roughly what the even swelling would release, and hasn't been taken off.", "known_errors": "We found no sound measurement for this sort of guest and host, so these values are unchecked. In tests, a still finer mesh moved barriers by up to 0.04 eV (3%) in eight cases, harder datasets at 600 eV by up to 0.01 eV (1%) in six, and a self-consistent density by as much in five. The fine mesh's own correction can be 0.2 eV (about 10%), so the path that the coarse one chose may not be quite the lowest. The cell's size wasn't tested. Relaxation volumes come from the coarse mesh, and were up to 12% off for five interstitials, and probably about 20% for copper's vacancy, though one doubtful test gave 50%. A hop that seemed to lie well under the highest had only one single point, which can miss its top.", "doubts": ["Some of these results are doubtful; see the notes after them."], "host": {"name": "NiAl", "structure": "CsCl type", "space_group": "Pm-3m (221)", "r²SCAN lattice constants, Å": [2.862, 2.862, 2.862], "r²SCAN bulk modulus, under a uniform stretch with no relaxation, GPa": 180, "supercell": "108 sites, about 12 Å or more from their images", "formation energy, eV per atom": {"r²SCAN": -0.69, "r²SCAN+rVV10": -0.69, "PBEsol": -0.68, "RPBE": -0.64}, "r²SCAN mean Bader charges, e": {"Ni": -1.88, "Al": 1.88}}, "traps": "In r²SCAN, the Al vacancy binds this guest by 3.79 eV. That vacancy isn't a plain one: when alone a host atom takes another element's site. In r²SCAN, the Ni vacancy binds this guest by 2.69 eV. With vacancies in equilibrium, r²SCAN has at most about 10^-12 of the guests as interstitials at 400 °C. So a measured diffusivity would be that much lower, unless the guest moves faster with vacancies, which wasn't calculated. Such traps lower the effective diffusivity, but not the steady permeation by interstitials.", "values": {"migration barrier in all three dimensions, eV": {"static": {"r²SCAN": 0.41, "r²SCAN+rVV10": 0.42, "PBEsol": 0.43, "RPBE": 0.37}, "with zero-point energies": {"r²SCAN": 0.4, "r²SCAN+rVV10": 0.4, "PBEsol": 0.42, "RPBE": 0.36}}, "agreement": "r²SCAN, r²SCAN+rVV10, PBEsol and RPBE put the lowest static barrier from 0.37 to 0.43 eV, a spread of 15% of r²SCAN's value.", "diffusivity": {"log₁₀ D, with D in m²/s": {"100 °C": {"r²SCAN": -12.8, "r²SCAN+rVV10": -12.9, "PBEsol": -13.0, "RPBE": -12.2}, "400 °C": {"r²SCAN": -10.3, "r²SCAN+rVV10": -10.4, "PBEsol": -10.5, "RPBE": -10.0}, "800 °C": {"r²SCAN": -9.2, "r²SCAN+rVV10": -9.3, "PBEsol": -9.3, "RPBE": -9.0}}, "activation energy at 400 °C, eV": {"r²SCAN": 0.41, "r²SCAN+rVV10": 0.41, "PBEsol": 0.42, "RPBE": 0.36}, "log₁₀ D₀ at 400 °C, with D₀ in m²/s": {"r²SCAN": -7.3, "r²SCAN+rVV10": -7.3, "PBEsol": -7.3, "RPBE": -7.3}}, "log₁₀ of the permeability, in atoms m⁻¹ s⁻¹": {"under S₂": {"100 °C": {"r²SCAN": -37.6, "r²SCAN+rVV10": -35.8, "PBEsol": -28.7, "RPBE": -33.3}, "400 °C": {"r²SCAN": -13.0, "r²SCAN+rVV10": -12.0, "PBEsol": -8.0, "RPBE": -10.6}, "800 °C": {"r²SCAN": -1.6, "r²SCAN+rVV10": -0.9, "PBEsol": 1.5, "RPBE": -0.1}}, "under H₂S and H₂": {"100 °C": {"r²SCAN": -45.5, "r²SCAN+rVV10": -43.7, "PBEsol": -38.6, "RPBE": -40.6}, "400 °C": {"r²SCAN": -16.4, "r²SCAN+rVV10": -15.4, "PBEsol": -12.5, "RPBE": -13.6}, "800 °C": {"r²SCAN": -2.7, "r²SCAN+rVV10": -2.1, "PBEsol": -0.3, "RPBE": -1.0}}}}, "the lowest form, in r²SCAN": {"form": "The guest lies 1.49 Å from the nearest site, which is one of Ni.", "guest's nearest atoms' distances, Å": {"Ni": [2.03, 2.2, 2.2, 2.57], "Al": [2.11, 2.11]}, "guest's Bader charge, e": -1.46, "guest's Bader volume, Å³": 15.9, "quanta of the guest's vibrations, meV": [31, 50, 59], "relaxation volume, Å³": 23.4, "strain energy of the fixed cell, eV": 0.24, "atoms around the guest (x y z from it, Å)": "Ni -1.44 0.00 -1.44; Al 0.52 1.98 0.52; Al 0.52 -1.98 0.52; Ni -1.03 0.00 1.95; Ni 1.95 0.00 -1.03; Ni 1.82 0.00 1.82; Al -2.49 -1.45 0.35; Al 0.35 1.45 -2.49; Al 0.35 -1.45 -2.49; Al -2.49 1.45 0.35; Ni -1.06 -2.96 -1.06; Ni -1.06 2.96 -1.06"}, "the highest saddle for travel in all three dimensions, in r²SCAN": {"on a hop in which": "the guest moves 1.34 Å", "form": "The guest lies 1.4 Å from the nearest site, which is one of Al.", "guest's nearest atoms' distances, Å": {"Ni": [2.03, 2.03], "Al": [2.09, 2.3, 2.3]}, "guest's Bader charge, e": -1.59, "guest's Bader volume, Å³": 16.8, "quanta of the guest's vibrations across the path, meV": [55, 56], "relaxation volume, Å³": 24.2, "strain energy of the fixed cell, eV": 0.26, "atoms around the guest (x y z from it, Å)": "Ni 1.85 0.59 -0.59; Ni -1.85 0.59 -0.59; Al 0.00 -1.48 1.48; Al 0.00 -1.04 -2.05; Al 0.00 2.05 1.04; Al 0.00 1.92 -1.92; Ni -1.43 -2.49 -0.42; Ni -1.43 0.42 2.49; Ni 1.43 -2.49 -0.42; Ni 1.43 0.42 2.49; Al -2.90 -1.00 1.00; Al 2.90 -1.00 1.00"}, "path": {"about": "These hops can be repeated without end, with any steps between forms that differ by under 0.35 Å, which are taken to have no barrier and aren't listed. Energies here are r²SCAN's with the quicker settings, which can be 0.1 eV or more off, over form A, which is the lowest. A form with no energy wasn't fully relaxed in DFT, and its shape may be a learned potential's.", "forms": {"A": {"energy, eV": 0.0, "form": "The guest lies 1.49 Å from the nearest site, which is one of Ni.", "guest's nearest atoms' distances, Å": {"Ni": [2.03, 2.2, 2.2, 2.57], "Al": [2.11, 2.11]}}, "B": {"energy, eV": 0.0, "form": "The guest lies 1.51 Å from the nearest site, which is one of Al.", "guest's nearest atoms' distances, Å": {"Ni": [2.08, 2.08, 2.38, 2.38], "Al": [2.11, 2.11]}}}, "hops": [{"from": "B", "to": "A", "top, eV": null, "note": "No saddle was shown to join these forms. The path is a learned potential's or a straight one, which DFT checked only by single points."}, {"from": "A", "to": "B", "top, eV": null, "note": "No saddle was shown to join these forms. The path is a learned potential's or a straight one, which DFT checked only by single points."}, {"from": "B", "to": "B", "in which": "the guest moves 1.34 Å", "top, eV": 0.4}]}, "notes_on_the_results": {"doubts": ["The fixed cell holds 0.26 eV of strain with the highest saddle, and in a larger one its energy would probably be lower by half of that or more."]}, "run_times": ["a perfect crystal, relaxed in r²SCAN in VASP, 4 runs (1 to 2 atoms): 49 to 99 s each on 32 vCPUs (AMD EPYC).", "a perfect crystal, relaxed in PBEsol in VASP, 3 runs (1 to 2 atoms): 27 to 43 s each on 32 vCPUs (AMD EPYC, Intel Xeon).", "a perfect crystal, relaxed in RPBE in VASP, 3 runs (1 to 2 atoms): 27 to 74 s each on 32 vCPUs (AMD EPYC, Intel Xeon).", "a perfect crystal, relaxed in r²SCAN+rVV10 in VASP, 3 runs (1 to 2 atoms): 52 to 110 s each on 32 vCPUs (AMD EPYC, Intel Xeon).", "a reference gas, relaxed in r²SCAN in VASP, with its vibrations, 3 runs (2 to 3 atoms): 197 to 384 s each on 16 vCPUs (AMD EPYC).", "a reference gas, relaxed in PBEsol in VASP, with its vibrations, 3 runs (2 to 3 atoms): 159 to 232 s each on 16 vCPUs (AMD EPYC).", "a reference gas, relaxed in RPBE in VASP, with its vibrations, 3 runs (2 to 3 atoms): 90 to 222 s each on 16 vCPUs (AMD EPYC, Intel Xeon).", "a reference gas, relaxed in r²SCAN+rVV10 in VASP, with its vibrations, 3 runs (2 to 3 atoms): 550 to 1,131 s each on 16 vCPUs (AMD EPYC, Intel Xeon).", "single points in r²SCAN and r²SCAN+rVV10 in VASP, with Bader charges by critic2, and r²SCAN's levels on the fine mesh, 4 runs (108 to 109 atoms): 1,374 to 4,761 s each on 32 vCPUs (AMD EPYC, Intel Xeon).", "a PBEsol single point in VASP, on the coarse mesh, 4 runs (108 to 109 atoms): 383 to 590 s each on 16 vCPUs (AMD EPYC, Intel Xeon).", "a RPBE single point in VASP, on the coarse mesh, 4 runs (108 to 109 atoms): 470 to 1,067 s each on 16 vCPUs (AMD EPYC).", "a search for forms and paths with the learned potential PET-OMat-S 1.0, which only proposes structures (109 atoms): 407 s on 8 vCPUs (Intel Xeon).", "a search for forms and paths with the learned potential PET-MAD-S 1.6, which only proposes structures (109 atoms): 668 s on 8 vCPUs (AMD EPYC).", "the choice of the next runs, with any further paths from the learned potential PET-OMat-S 1.0, 3 runs: 2 to 3 s each on 4 vCPUs (AMD EPYC, Intel Xeon).", "a r²SCAN single point in VASP, to screen a proposed structure, 6 runs (109 atoms): 734 to 1,303 s each on 16 vCPUs (AMD EPYC).", "a r²SCAN relaxation in VASP, with the guest's force constants, 2 runs (109 atoms): 1,832 to 2,567 s each on 32 vCPUs (AMD EPYC).", "a r²SCAN search for a saddle in VASP, with the guest's force constants and a descent to its ends (109 atoms): 2,306 s on 32 vCPUs (Intel Xeon).", "PBEsol single points in VASP, with and without spin, 2 runs (109 atoms): 1,284 to 1,364 s each on 16 vCPUs (AMD EPYC, Intel Xeon)."]}